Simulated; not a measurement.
{"formula": "V3Mn8Al", "space_group": "P3m1", "property": "a calculation that gave no result", "of": {"calculation": "magnetocrystalline anisotropy", "settings": {"functional": "r2SCAN", "self-consistent": false}}, "method": {"name": "magnetocrystalline anisotropy, for the crystal as relaxed in r²SCAN", "program": "dft"}, "notes": ["The remaining notes are on the crystal's structure and ground state.", "r²SCAN can give a metal moments that are too large, or that the real one lacks, and can choose the wrong order."], "structure": {"cell": {"a": 4.902, "c": 7.6}, "sites": [["V", "1a", 0, 0, 0], ["V", "1a", 0, 0, 0.386], ["V", "1b", "1/3", "2/3", 0.5101], ["Mn", "1c", "2/3", "1/3", 0.4357], ["Mn", "1c", "2/3", "1/3", 0.9396], ["Mn", "3d", 0.4933, 0.5067, 0.1897], ["Mn", "3d", 0.8388, 0.1612, 0.688], ["Al", "1b", "1/3", "2/3", 0.8774]], "relaxed_in": "r²SCAN", "starting_structure": "a guess, made by putting other elements into another crystal's structure, and relaxing or resizing it with learned potentials"}, "ground_state": {"method": "r²SCAN", "program": "dft", "energy_above_hull_meV_per_atom": 242, "magnetic_order": "ferrimagnetic"}, "notes_on_the_results": {"notes": ["The anisotropy is not settled, since the spins' response to spin–orbit coupling comes out unstable. An unstable response may be the method's fault, or the calculated collinear order may be no minimum."]}, "run_times": {"this_calculation": ["r²SCAN single point with force-theorem magnetic anisotropy, stopped by an error, 3 runs (12 atoms, 288 k-points, spin-polarised): 1.9 to 3.0 min each on 16 vCPUs (Intel Xeon), summing to 7.4 min."]}}